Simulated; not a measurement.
{"title": "Ordered monolayers of R–COOH (R = 11-aminoundecyl) on bare Ir(111)", "method": "Plane-wave PAW DFT in VASP 6.6.1, at 0 K with no vibrations. rev-vdW-DF2 relaxed the structures, and r²SCAN+rVV10, optB88-vdW and BEEF-vdW are single points on those. The three vdW-DFs use VASP's recommended PAW datasets at 500 eV, and r²SCAN+rVV10 harder ones at 600 eV. The single points have real-space projectors, a dipole correction and on a metal a finer mesh of k-points than the relaxations. Smearing is Gaussian, of 0.15 eV on a metal and otherwise 0.03, and energies are extrapolated to none. At each density, rigid molecules with extended chains were packed from random starts, the learned potential PET-MAD-S with D3 relaxed and varied the best of those, and DFT relaxed the lowest few. The free molecule is the lowest of up to four conformers, with its chain extended.", "known_errors": "This kind of calculation missed our marks against measured monolayers, each of which was compared at its measured density, or else at the one with the lowest energy per molecule. For 33 layers the change of work function was off by 0.5 to 0.6 eV (69 to 87%, by the functional), mostly too negative, which is about as poor as guessing one value. Only 8 of those were measured from a clean face, and there rev-vdW-DF2 was off by 0.4 eV (56%). The tilts of 22 were off by 23° (109%), mostly too large. The thicknesses of 13 were off by 18%, and the densities of 18 by 19%, both mostly too small. The energies are unchecked. A second, harder search of 55 random layers found a packing over 0.1 eV lower for 3 of them, by up to 0.3 eV (16%). It moved their changes of work function, which depend strongly on the packing, by about 0.14 eV (12%) on average, and by up to 1.6 eV. Finer k-points moved 16 layers' energies by at most 0.02 eV (0.3% on average). The layer is a perfect crystal with at most three molecules in its cell, on a flat face. So small a cell can space the heads unevenly, which overstates a layer's crowding. A real layer has disordered chains, domains and pinholes, and may rebuild the face, as thiolates do on Cu, Ag and Au by binding adatoms. The search started from the stated form of the head, with acidic protons free to move, so another form may be lower. No barrier to forming the layer, or to its falling apart, was calculated. The energies leave out the entropy that a gas loses on binding, and any solvent, so they don't by themselves say which density forms. ", "face": {"name": "bare Ir(111)", "made": "The slab was cut from the bulk crystal, with 4 atomic layers. The lowest 2 are held at the bulk's places. It keeps the lattice constants of r²SCAN+rVV10, and was relaxed again in each layer's own cell."}, "molecule": {"formula": "C₁₂H₂₅NO₂", "smiles": "OC(=O)CCCCCCCCCCCN", "R": "11-aminoundecyl"}, "equation": "R–COOH → RCOO* + ½ H₂", "notation": "* marks what is on the face, and a negative energy is downhill from the clean face and the gas. A tilt is from the face's normal, and the thickness runs from the clean face's highest atom to each molecule's highest, both other than H, and is averaged over the cell's molecules. The change of work function is that of the vacuum level over the face, against that under the slab.", "layers": [{"molecules_per_nm²": 5.24, "area_per_molecule_Å²": 19.1, "molecules_in_the_cell": 1, "k_points": "10×10", "energy_of_the_equation_per_molecule_eV": {"rev-vdW-DF2": -1.62, "r²SCAN+rVV10": -1.81, "optB88-vdW": -2.1}, "energy_per_area_in_rev-vdW-DF2_eV_per_nm²": -8.5, "change_of_work_function_eV": {"rev-vdW-DF2": -3.21, "r²SCAN+rVV10": -3.22, "optB88-vdW": -3.14, "BEEF-vdW": -2.99}, "work_function_of_the_clean_slab_eV": {"rev-vdW-DF2": 5.79, "r²SCAN+rVV10": 5.64, "optB88-vdW": 5.77, "BEEF-vdW": 5.72}, "tilt_of_each_tail_degrees": [28], "thickness_Å": 16.1, "gauche_bonds_within_the_cell's_tails": 0, "each_molecule's_bonds_to_the_face_Å": ["O–Ir 2.10, O–Ir 2.12"], "packings_relaxed_with_the_potential": 58, "DFT's_other_packings_above_it_eV_per_molecule": [0.02, 0.03]}, {"molecules_per_nm²": 4.49, "area_per_molecule_Å²": 22.3, "molecules_in_the_cell": 2, "k_points": "5×9", "energy_of_the_equation_per_molecule_eV": {"rev-vdW-DF2": -1.71, "r²SCAN+rVV10": -1.89, "optB88-vdW": -2.17}, "energy_per_area_in_rev-vdW-DF2_eV_per_nm²": -7.7, "change_of_work_function_eV": {"rev-vdW-DF2": -2.36, "r²SCAN+rVV10": -2.36, "optB88-vdW": -2.3, "BEEF-vdW": -2.18}, "work_function_of_the_clean_slab_eV": {"rev-vdW-DF2": 5.78, "r²SCAN+rVV10": 5.64, "optB88-vdW": 5.77, "BEEF-vdW": 5.72}, "tilt_of_each_tail_degrees": [37, 40], "thickness_Å": 14.7, "gauche_bonds_within_the_cell's_tails": 0, "each_molecule's_bonds_to_the_face_Å": ["O–Ir 2.12, O–Ir 2.12", "O–Ir 2.09, O–Ir 2.12"], "packings_relaxed_with_the_potential": 80, "DFT's_other_packings_above_it_eV_per_molecule": [0.03, 0.05]}, {"molecules_per_nm²": 3.93, "area_per_molecule_Å²": 25.5, "molecules_in_the_cell": 1, "k_points": "8×9", "energy_of_the_equation_per_molecule_eV": {"rev-vdW-DF2": -1.69, "r²SCAN+rVV10": -1.86, "optB88-vdW": -2.14}, "energy_per_area_in_rev-vdW-DF2_eV_per_nm²": -6.6, "change_of_work_function_eV": {"rev-vdW-DF2": -2.86, "r²SCAN+rVV10": -2.87, "optB88-vdW": -2.8, "BEEF-vdW": -2.66}, "work_function_of_the_clean_slab_eV": {"rev-vdW-DF2": 5.78, "r²SCAN+rVV10": 5.63, "optB88-vdW": 5.77, "BEEF-vdW": 5.71}, "tilt_of_each_tail_degrees": [46], "thickness_Å": 13.3, "gauche_bonds_within_the_cell's_tails": 0, "each_molecule's_bonds_to_the_face_Å": ["O–Ir 2.10, O–Ir 2.12"], "packings_relaxed_with_the_potential": 75, "DFT's_other_packings_above_it_eV_per_molecule": [0.0, 0.01]}], "between_the_densities": {"molecules_per_nm²_with_the_lowest_energy_per_molecule": {"rev-vdW-DF2": 4.49, "r²SCAN+rVV10": 4.49, "optB88-vdW": 4.49, "BEEF-vdW": 3.93}, "one_density_is_within_0.05_eV_of_the_lowest_in_every_method": true, "energy_of_each_added_molecule_eV": {"from 3.93 to 4.49 per nm²": {"rev-vdW-DF2": -1.9, "r²SCAN+rVV10": -2.1, "optB88-vdW": -2.4, "BEEF-vdW": -0.9}, "from 4.49 to 5.24 per nm²": {"rev-vdW-DF2": -1.1, "r²SCAN+rVV10": -1.3, "optB88-vdW": -1.7, "BEEF-vdW": 0.3}}, "note": "An added molecule's energy is a small difference between two layers, which magnifies their errors several times."}, "structure_of_one_layer": {"molecules_per_nm²": 4.49, "cell_Å": [[-9.488, -2.348, 0.0], [0.0, -4.695, 0.0], [0.0, 0.0, 42.0]], "atoms_Å": ["Ir -2.71 -3.13 1.00 held", "Ir -1.36 -3.91 3.21 held", "Ir -0.01 -4.70 5.42", "Ir -8.16 -3.12 7.59", "Ir 0.00 -3.13 1.00 held", "Ir -8.13 -6.26 3.21 held", "Ir -6.77 -2.34 5.46", "Ir -5.43 -3.13 7.68", "Ir -1.36 -0.78 1.00 held", "Ir 0.00 -1.57 3.21 held", "Ir -8.13 -4.70 5.42", "Ir -6.79 -5.46 7.68", "Ir -6.78 -5.48 1.00 held", "Ir -5.42 -1.57 3.21 held", "Ir -4.07 -2.35 5.45", "Ir -2.71 -3.12 7.65", "Ir -8.13 -3.13 1.00 held", "Ir -6.78 -3.91 3.21 held", "Ir -5.42 -4.70 5.43", "Ir -4.07 -5.47 7.58", "Ir -5.42 -3.13 1.00 held", "Ir -4.07 -3.91 3.21 held", "Ir -2.71 -4.69 5.45", "Ir -1.35 -0.78 7.67", "Ir -4.07 -5.48 1.00 held", "Ir -2.71 -1.57 3.21 held", "Ir -1.36 -2.35 5.43", "Ir 0.02 -3.14 7.58", "O -6.73 -5.26 9.79", "C -6.13 -4.29 10.36", "O -5.53 -3.32 9.79", "C -6.13 -4.31 11.88", "C -4.93 -5.09 12.45", "C -5.05 -5.29 13.96", "C -3.90 -6.08 14.59", "C -4.08 -6.36 16.08", "C -2.94 -7.20 16.67", "C -3.12 -7.57 18.14", "C -1.99 -8.44 18.69", "C -2.17 -8.85 20.15", "C -1.04 -9.74 20.66", "C -1.21 -10.18 22.11", "N -0.09 -11.04 22.52", "H -7.06 -4.80 12.20", "H -6.13 -3.27 12.25", "H -4.88 -6.08 11.94", "H -3.99 -4.56 12.19", "H -5.13 -4.30 14.46", "H -6.00 -5.81 14.18", "H -3.80 -7.04 14.06", "H -2.95 -5.54 14.43", "H -4.16 -5.41 16.64", "H -5.03 -6.90 16.25", "H -1.98 -6.66 16.55", "H -2.83 -8.13 16.07", "H -3.20 -6.64 18.75", "H -4.09 -8.10 18.27", "H -1.91 -9.36 18.07", "H -1.03 -7.92 18.57", "H -2.24 -7.94 20.78", "H -3.14 -9.38 20.27", "H -0.07 -9.23 20.55", "H -0.98 -10.65 20.02", "H -1.20 -9.29 22.77", "H -2.21 -10.65 22.23", "H -0.17 -11.30 23.50", "H -0.11 -11.92 21.99", "O -1.42 -1.00 9.77", "C -1.99 -2.00 10.32", "O -2.62 -2.95 9.73", "C -1.86 -2.15 11.80", "C -0.56 -2.87 12.18", "C -0.68 -3.43 13.60", "C 0.61 -4.01 14.18", "C 0.34 -4.78 15.47", "C 1.59 -5.25 16.20", "C 1.27 -6.11 17.42", "C 2.50 -6.54 18.21", "C 2.18 -7.41 19.42", "C 3.43 -7.85 20.18", "C 3.13 -8.70 21.42", "N 4.39 -9.13 22.06", "H -2.72 -2.74 12.15", "H -1.90 -1.16 12.28", "H -0.35 -3.68 11.47", "H 0.28 -2.15 12.11", "H -1.05 -2.64 14.28", "H -1.46 -4.21 13.60", "H 1.09 -4.68 13.44", "H 1.32 -3.19 14.37", "H -0.25 -4.14 16.16", "H -0.30 -5.65 15.24", "H 2.19 -4.38 16.51", "H 2.23 -5.83 15.50", "H 0.59 -5.55 18.09", "H 0.71 -7.01 17.10", "H 3.20 -7.09 17.54", "H 3.05 -5.64 18.55", "H 1.51 -6.86 20.11", "H 1.61 -8.31 19.09", "H 4.01 -6.97 20.49", "H 4.09 -8.43 19.50", "H 2.57 -8.08 22.15", "H 2.46 -9.54 21.14", "H 4.19 -9.65 22.92", "H 4.88 -9.78 21.44"]}, "run_times": ["rev-vdW-DF2 relaxation of a molecule in VASP, with the learned potential PET-MAD-S choosing the steps, 4 runs (40 atoms): 413 to 710 s each on 32 vCPUs (AMD EPYC).", "single points of a molecule in VASP, in rev-vdW-DF2, optB88-vdW, BEEF-vdW (40 atoms): 403 s on 32 vCPUs (AMD EPYC).", "single points of a molecule in VASP, in r²SCAN+rVV10 (40 atoms): 437 s on 32 vCPUs (AMD EPYC).", "rev-vdW-DF2 relaxation of a molecule in VASP, with the learned potential PET-MAD-S choosing the steps (2 atoms): 160 s on 8 vCPUs (AMD EPYC).", "single points of a molecule in VASP, in rev-vdW-DF2, optB88-vdW, BEEF-vdW (2 atoms): 206 s on 8 vCPUs (AMD EPYC).", "single points of a molecule in VASP, in r²SCAN+rVV10 (2 atoms): 183 s on 8 vCPUs (AMD EPYC).", "search over packings with the learned potential PET-MAD-S and D3, 2 runs (51 to 55 atoms): 279 to 429 s each on 16 vCPUs (AMD EPYC).", "rev-vdW-DF2 relaxation in VASP, with the learned potential PET-MAD-S choosing the steps, 9 runs (51 to 106 atoms): 785 to 6,326 s each on 32 vCPUs (AMD EPYC, Intel Xeon).", "rev-vdW-DF2 relaxation in VASP, with the learned potential PET-MAD-S choosing the steps, 8 runs (12 to 28 atoms): 490 to 2,113 s each on 16 vCPUs (AMD EPYC).", "single points in VASP, in rev-vdW-DF2, optB88-vdW, BEEF-vdW, 5 runs (51 to 106 atoms): 1,323 to 4,546 s each on 32 vCPUs (AMD EPYC, Intel Xeon).", "single points in VASP, in r²SCAN+rVV10, 6 runs (12 to 106 atoms): 1,293 to 5,941 s each on 32 vCPUs (AMD EPYC, Intel Xeon).", "single points in VASP, in rev-vdW-DF2, with spin, 3 runs (51 to 106 atoms): 542 to 1,570 s each on 32 vCPUs (AMD EPYC).", "single points in VASP, in rev-vdW-DF2, optB88-vdW, BEEF-vdW, 5 runs (12 to 28 atoms): 1,481 to 3,554 s each on 16 vCPUs (AMD EPYC).", "search over packings with the learned potential PET-MAD-S and D3 (106 atoms): 998 s on 32 vCPUs (AMD EPYC)."]}